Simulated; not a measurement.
{"property": "how strain changes a point defect's energies", "host": "silicon", "formula": "Si", "defect": "Sn on a site of Si paired with Te on a site of Si", "symbol": "Sn_Si–Te_Si", "method": "Plane-wave PAW DFT, in a supercell of 256 sites with one k-point away from Γ, Gaussian smearing of 0.01 eV and no symmetry, at 0 K and without vibrations, dispersion or spin–orbit coupling. Each charge starts from its own lowest site, structure and spin, which a search of many sites, rebonded shapes and random moves had found in r²SCAN and HSE06, without strain and with an older build. HSE06 relaxed the atoms to 0.005 eV/Å without strain, and to 0.01 at each strain of the series. DD-r²SCAN and r²SCAN each moved the atoms again, without strain. Each method has its own lattice and elastic constants, and its cutoff's middle is 390 eV in HSE06, 450 eV in DD-r²SCAN and 450 eV in r²SCAN. DD-r²SCAN is a dielectric-dependent global hybrid on r²SCAN, whose 8.5% of exact exchange is the inverse of r²SCAN's optical permittivity. G₀W₀ gives only the slope of the host's gap, on r²SCAN's orbitals and lattice and among 6×6×6 k-points, and warned that its gap or screening isn't converged. Each relaxed cell was searched for lower electronic states, with an open shell's net spin held. A strained one starts from the unstrained structure and magnetic order, so another form may come lower under strain. Dipoles come from the stress less the perfect supercell's, averaged over the defect's own symmetry. Charged formation energies have Kumagai and Oba's correction, with r²SCAN's static permittivity and its slope in the strain. Their dipoles take the band edge's own slope, in place of the program's estimated offset.", "known_error": "Against measurements, and as a share of their mean size, HSE06 missed the volumes of 12 dopants in Si, Ge, GaAs and diamond by 20% on average, the pressure shifts of 16 levels in Si, Ge, GaAs and InP by 19%, and the traceless dipoles of 6 defects in Si and diamond by 26%, with every clear sign right. Most of those levels' shifts are largely the band's own. No other host was checked, and so no oxide or nitride.", "definitions": "Strain and stress are positive in tension. The conventional cell's a lies along x and its b in the plane of x and y, and tensors are listed as xx, yy, zz, yz, xz and xy. The elastic dipole is minus the formation energy's slope in the strain, with the atoms' chemical potentials fixed. The relaxation volume is that energy's slope in the pressure, where 1 Å³ is 6.24 meV/GPa. It's the crystal's change of volume at a fixed number of sites. An atom's listed neighbours are only its nearest, and may leave out bonds that are over about a tenth longer. A charged defect's values depend on where its electrons go, and have the Fermi level tied to the valence band's top unless they name the conduction band. Where a strain splits either edge, dipoles and slopes take its mean, while the series takes the highest valence state and the lowest conduction one. Under biaxial strain the crystal is a film on the named plane with a free face, and under uniaxial stress a bar along the named direction with free sides, both by linear elasticity. Slopes are for the printed orientation under each equivalent plane or direction. The series takes at each sign the one that lowers the energy most, as if the defect could turn. Each charge is oriented and turned by itself, so the difference of two charges' printed slopes needn't be a level's.", "notes": [], "host_crystal": {"space_group": "Fd-3m", "a_b_c_Å": {"HSE06": [5.439, 5.439, 5.439], "DD-r²SCAN": [5.438, 5.438, 5.438], "r²SCAN": [5.444, 5.444, 5.444]}, "volume_per_atom_Å3": {"HSE06": 20.11, "DD-r²SCAN": 20.1, "r²SCAN": 20.17}, "bulk_modulus_GPa": {"HSE06": 98, "DD-r²SCAN": 99, "r²SCAN": 97}, "elastic_constants_in_HSE06_GPa": {"C11": 169, "C12": 63, "C44": 81}, "band_gap_eV": {"HSE06": 1.14, "DD-r²SCAN": 1.13, "r²SCAN": 0.77}, "gap_under_pressure_meV_per_GPa": {"HSE06": -17.8, "DD-r²SCAN": -17.0, "r²SCAN": -17.7, "G₀W₀": -15.4}, "dipole_to_add_per_unit_charge_for_the_conduction_band_in_HSE06_eV": [-1.7, -1.7, -1.7, 0.0, 0.0, 0.0]}, "states": [{"charge": 2, "net_spin_μB": 0, "structure_in_HSE06": {"point_group_within_0.04_Å": "3m", "in_words": "One Te has 3 Si at 2.60 Å and 1 Sn at 2.83 Å, and lies on a site of Si, which in the perfect crystal has 4 neighbours at a mean 2.35 Å. One Sn has 3 Si at 2.52 Å and 1 Te at 2.83 Å, and lies 0.33 Å from a site of Si, which in the perfect crystal has 4 neighbours at a mean 2.35 Å.", "nearest_atoms_Å": ["Sn -0.82 0.82 0.82", "Te 0.82 -0.82 -0.82", "Si 0.89 2.13 2.13", "Si -2.13 2.13 -0.89", "Si -2.13 -0.89 2.13", "Si -0.77 -2.27 -2.27", "Si 2.27 0.78 -2.27", "Si 2.27 -2.27 0.78"]}, "Bader_charges_and_volumes_in_HSE06": "Te -0.72 e and 33.6 Å³; Sn +0.24 e and 25.7 Å³", "elastic_dipole_eV": {"HSE06": [15.1, 15.1, 15.1, -0.5, 0.5, 0.5], "DD-r²SCAN": [15.3, 15.3, 15.3, -0.5, 0.5, 0.5], "r²SCAN": [15.3, 15.3, 15.3, -0.5, 0.5, 0.5]}, "relaxation_volume_Å3": {"HSE06": 24.7, "DD-r²SCAN": 24.9, "r²SCAN": 25.3}, "relaxation_volume_with_the_Fermi_level_at_the_conduction_band_Å3": {"HSE06": 19.0, "DD-r²SCAN": 19.4, "r²SCAN": 19.7}, "slopes_of_the_formation_energy": {"meV_per_%_of_biaxial_strain": {"(0 0 1), (0 1 0), (1 0 0)": {"HSE06": -190, "DD-r²SCAN": -194, "r²SCAN": -194}}, "meV_per_%_of_strain_under_uniaxial_stress": {"[1 1 0], [1 0 1], [0 1 -1]": {"HSE06": -94, "DD-r²SCAN": -96, "r²SCAN": -96}, "[1 -1 0], [1 0 -1], [0 1 1]": {"HSE06": -84, "DD-r²SCAN": -86, "r²SCAN": -86}}}}, {"charge": 1, "net_spin_μB": 1, "structure_in_HSE06": {"point_group_within_0.04_Å": "3m", "in_words": "One Te has 3 Si at 2.63 Å and 1 Sn at 2.83 Å, and lies 0.19 Å from a site of Si, which in the perfect crystal has 4 neighbours at a mean 2.35 Å. One Sn has 3 Si at 2.52 Å and 1 Te at 2.83 Å, and lies 0.29 Å from a site of Si, which in the perfect crystal has 4 neighbours at a mean 2.35 Å. The host's other largest moves are Si by 0.33 Å, Si by 0.33 Å and Si by 0.33 Å.", "nearest_atoms_Å": ["Sn -0.82 0.82 0.82", "Te 0.82 -0.82 -0.82", "Si 0.86 2.14 2.14", "Si -2.14 2.14 -0.86", "Si -2.14 -0.86 2.14", "Si -0.84 -2.26 -2.26", "Si 2.26 0.84 -2.26", "Si 2.26 -2.26 0.84"]}, "Bader_charges_and_volumes_in_HSE06": "Te -0.57 e and 33.2 Å³; Sn +0.23 e and 25.8 Å³", "elastic_dipole_eV": {"HSE06": [14.2, 14.2, 14.2, -1.5, 1.5, 1.5], "DD-r²SCAN": [14.6, 14.6, 14.6, -1.7, 1.7, 1.7], "r²SCAN": [14.4, 14.4, 14.4, -1.6, 1.6, 1.6]}, "relaxation_volume_Å3": {"HSE06": 23.2, "DD-r²SCAN": 23.6, "r²SCAN": 23.9}, "relaxation_volume_with_the_Fermi_level_at_the_conduction_band_Å3": {"HSE06": 20.4, "DD-r²SCAN": 20.9, "r²SCAN": 21.1}, "slopes_of_the_formation_energy": {"meV_per_%_of_biaxial_strain": {"(0 0 1), (0 1 0), (1 0 0)": {"HSE06": -179, "DD-r²SCAN": -185, "r²SCAN": -183}}, "meV_per_%_of_strain_under_uniaxial_stress": {"[1 1 0], [1 0 1], [0 1 -1]": {"HSE06": -100, "DD-r²SCAN": -105, "r²SCAN": -103}, "[1 -1 0], [1 0 -1], [0 1 1]": {"HSE06": -67, "DD-r²SCAN": -68, "r²SCAN": -69}}}}, {"charge": 0, "net_spin_μB": 0, "structure_in_HSE06": {"point_group_within_0.04_Å": "3m", "in_words": "One Te has 3 Si at 2.66 Å and 1 Sn at 2.83 Å, and lies 0.21 Å from a site of Si, which in the perfect crystal has 4 neighbours at a mean 2.35 Å. One Sn has 3 Si at 2.51 Å and 1 Te at 2.83 Å, and lies 0.26 Å from a site of Si, which in the perfect crystal has 4 neighbours at a mean 2.35 Å. The host's other largest moves are Si by 0.37 Å, Si by 0.37 Å and Si by 0.37 Å.", "nearest_atoms_Å": ["Sn -0.82 0.82 0.82", "Te 0.82 -0.82 -0.82", "Si 0.85 2.15 2.15", "Si -2.15 2.15 -0.85", "Si -2.15 -0.85 2.15", "Si -0.89 -2.27 -2.27", "Si 2.27 0.89 -2.27", "Si 2.27 -2.27 0.89"]}, "Bader_charges_and_volumes_in_HSE06": "Te -0.49 e and 33.0 Å³; Sn +0.22 e and 25.9 Å³", "elastic_dipole_eV": {"HSE06": [13.0, 13.0, 13.0, -2.4, 2.4, 2.4], "DD-r²SCAN": [13.4, 13.4, 13.4, -2.5, 2.5, 2.5], "r²SCAN": [13.2, 13.2, 13.2, -2.3, 2.3, 2.3]}, "relaxation_volume_Å3": {"HSE06": 21.2, "DD-r²SCAN": 21.6, "r²SCAN": 21.8}, "slopes_of_the_formation_energy": {"meV_per_%_of_biaxial_strain": {"(0 0 1), (0 1 0), (1 0 0)": {"HSE06": -163, "DD-r²SCAN": -169, "r²SCAN": -167}}, "meV_per_%_of_strain_under_uniaxial_stress": {"[1 1 0], [1 0 1], [0 1 -1]": {"HSE06": -102, "DD-r²SCAN": -106, "r²SCAN": -103}, "[1 -1 0], [1 0 -1], [0 1 1]": {"HSE06": -51, "DD-r²SCAN": -53, "r²SCAN": -54}}}}], "levels": [{"transition": "(+2/+1)", "above_the_valence_band_eV": {"HSE06": 0.76, "DD-r²SCAN": 0.68, "r²SCAN": 0.43}, "growth_of_its_distance_from_the_valence_band_meV_per_GPa": {"HSE06": -9, "DD-r²SCAN": -8, "r²SCAN": -9}, "growth_of_its_distance_from_the_conduction_band_meV_per_GPa": {"HSE06": -9, "DD-r²SCAN": -9, "r²SCAN": -9}}, {"transition": "(+1/0)", "above_the_valence_band_eV": {"HSE06": 1.03, "DD-r²SCAN": 0.97, "r²SCAN": 0.7}, "growth_of_its_distance_from_the_valence_band_meV_per_GPa": {"HSE06": -13, "DD-r²SCAN": -13, "r²SCAN": -13}, "growth_of_its_distance_from_the_conduction_band_meV_per_GPa": {"HSE06": -5, "DD-r²SCAN": -4, "r²SCAN": -5}}], "agreement_of_the_methods": "Each of the defect's volumes and slopes has 3 methods. Of the 18 that aren't close to zero, they agree on every sign, and their range is a median 3% of the largest size. They agree on the order of the charges' volumes.", "series_in_HSE06": {"hydrostatic_pressure": {"volume_change_%": [-1.5, 0.0, 1.5], "pressure_GPa": [1.52, 0.0, -1.42], "band_gap_eV": [1.109, 1.136, 1.162], "charge_+2": {"change_in_formation_energy_meV": [230, 0, -223], "the_same_at_the_conduction_band_meV": [176, 0, -171], "mean_distance_from_Te_to_its_3_nearest_Si_Å": [2.584, 2.596, 2.609], "mean_distance_from_Sn_to_its_3_nearest_Si_Å": [2.508, 2.518, 2.529]}, "charge_+1": {"change_in_formation_energy_meV": [216, 0, -212], "the_same_at_the_conduction_band_meV": [189, 0, -186], "mean_distance_from_Te_to_its_3_nearest_Si_Å": [2.618, 2.633, 2.648], "mean_distance_from_Sn_to_its_3_nearest_Si_Å": [2.506, 2.516, 2.527]}, "charge_0": {"change_in_formation_energy_meV": [196, 0, -193], "mean_distance_from_Te_to_its_3_nearest_Si_Å": [2.647, 2.663, 2.678], "mean_distance_from_Sn_to_its_3_nearest_Si_Å": [2.504, 2.514, 2.524]}, "(+2/+1)_above_the_valence_band_eV": [0.744, 0.758, 0.769], "(+1/0)_above_the_valence_band_eV": [1.008, 1.027, 1.046]}, "biaxial_strain_on_(0 0 1)_unless_another_is_named": {"strain_%": [-2.0, -1.0, 0.0, 1.0, 2.0], "stress_GPa": [-3.92, -1.9, 0.0, 1.8, 3.49], "volume_change_per_unit_strain": 1.26, "band_gap_eV": [0.89, 1.015, 1.136, 0.965, 0.799], "rise_of_the_valence_top_beyond_its_mean_slope_meV": [97, 46, 0, 86, 169], "what_spin–orbit_coupling_would_add_to_that_rise_meV": [0, 0, 0, -14, -16], "charge_+2": {"change_in_formation_energy_meV": [568, 280, 0, -19, -46], "the_same_at_the_conduction_band_meV": [76, 38, 0, -361, -720], "mean_distance_from_Te_to_its_3_nearest_Si_Å": [2.576, 2.586, 2.596, 2.607, 2.618], "mean_distance_from_Sn_to_its_3_nearest_Si_Å": [2.501, 2.509, 2.518, 2.527, 2.536]}, "charge_+1": {"change_in_formation_energy_meV": [421, 216, 0, -104, -233], "the_same_at_the_conduction_band_meV": [175, 95, 0, -275, -570], "mean_distance_from_Te_to_its_3_nearest_Si_Å": [2.607, 2.62, 2.633, 2.644, 2.651], "mean_distance_from_Sn_to_its_3_nearest_Si_Å": [2.499, 2.508, 2.516, 2.526, 2.536]}, "charge_0": {"change_in_formation_energy_meV": [257, 144, 0, -187, -421], "mean_distance_from_Te_to_its_3_nearest_Si_Å": [2.63, 2.648, 2.663, 2.672, 2.673], "mean_distance_from_Sn_to_its_3_nearest_Si_Å": [2.498, 2.506, 2.514, 2.523, 2.534]}, "(+2/+1)_above_the_valence_band_eV": [0.61, 0.693, 0.758, 0.673, 0.571], "(+1/0)_above_the_valence_band_eV": [0.864, 0.955, 1.027, 0.945, 0.839], "notes": ["At +2%, (+1/0) lies in the conduction band, so the charge 0 isn't stable in the gap there, though the supercell holds it."]}, "uniaxial_stress_along_[1 1 0]_unless_another_is_named": {"strain_%": [-1.0, 0.0, 1.0], "stress_GPa": [-1.76, 0.0, 1.7], "volume_change_per_unit_strain": 0.59, "band_gap_eV": [1.027, 1.136, 1.048], "rise_of_the_valence_top_beyond_its_mean_slope_meV": [74, 0, 40], "what_spin–orbit_coupling_would_add_to_that_rise_meV": [-13, 0, -5], "charge_+2": {"direction": ["[1 -1 0]", null, "[1 1 0]"], "change_in_formation_energy_meV": [230, 0, -16], "the_same_at_the_conduction_band_meV": [12, 0, -192], "mean_distance_from_Te_to_its_3_nearest_Si_Å": [2.593, 2.596, 2.603], "mean_distance_from_Sn_to_its_3_nearest_Si_Å": [2.516, 2.518, 2.524]}, "charge_+1": {"direction": ["[1 -1 0]", null, "[1 1 0]"], "change_in_formation_energy_meV": [136, 0, -75], "the_same_at_the_conduction_band_meV": [27, 0, -163], "mean_distance_from_Te_to_its_3_nearest_Si_Å": [2.63, 2.633, 2.641], "mean_distance_from_Sn_to_its_3_nearest_Si_Å": [2.515, 2.516, 2.524]}, "charge_0": {"direction": ["[1 -1 0]", null, "[1 1 0]"], "change_in_formation_energy_meV": [41, 0, -130], "mean_distance_from_Te_to_its_3_nearest_Si_Å": [2.659, 2.663, 2.666], "mean_distance_from_Sn_to_its_3_nearest_Si_Å": [2.515, 2.514, 2.524]}, "(+2/+1)_above_the_valence_band_eV": [0.663, 0.758, 0.699], "(+1/0)_above_the_valence_band_eV": [0.932, 1.027, 0.972]}}, "run_times": ["HSE06 relaxation and search for lower states of the perfect supercell, in the DFT code (256 atoms): 30 s on one H200.", "HSE06 relaxation and search for lower states, in the DFT code, 3 runs (256 atoms): 38 to 55 s each on one H100.", "HSE06 relaxations and searches for lower states under strain of the perfect supercell, in the DFT code, 2 runs (256 atoms): 59 to 105 s each on one H100.", "HSE06 relaxations and searches for lower states under strain of the perfect supercell, in the DFT code, 2 runs (256 atoms): 61 to 65 s each on one H200.", "HSE06 relaxations and searches for lower states under strain, in the DFT code, 3 runs (256 atoms): 246 to 312 s each on one H100.", "DD-r²SCAN relaxation and search for lower states of the perfect supercell, in the DFT code (256 atoms): 47 s on one H200.", "DD-r²SCAN relaxation and search for lower states, in the DFT code, 3 runs (256 atoms): 49 to 81 s each on one H100.", "r²SCAN relaxation and search for lower states of the perfect supercell, in the DFT code (256 atoms): 158 s on 16 vCPUs (AMD EPYC).", "r²SCAN relaxation and search for lower states, in the DFT code, 3 runs (256 atoms): 227 to 614 s each on 16 vCPUs (AMD EPYC 9755)."]}